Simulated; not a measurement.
{"material": "R-3c In₅Cl₉(10-11) on P4₂/mnm SnO₂(110)", "family": "junctions of semiconductors and insulators", "design": {"substrate": "SnO2", "film": "In5Cl9", "fit": 1}, "method": "One abrupt interface between two stoichiometric slabs in vacuum, at 0 K, with the film strained to the substrate. Indices are on the axes of each space group's standard setting. Each crystal was relaxed beforehand in r²SCAN+rVV10 in VASP. The learned potential PET-MAD ranked its faces and endings, and with D3 chose the arrangement, and but for magnetic metals and some other magnets set the film's thinning and inner displacements and each slab's far face, which DFT holds as they are. r²SCAN+rVV10 in our DFT code (PAW, 480 eV, dipole correction) relaxed up to 6 Å on each side of the interface, and the same atoms of each slab alone, for up to three pairs of endings. The values are those of the pair with the highest work of separation less the cost of its two cuts, which is the potential's less what the bare slabs gain in DFT. Band edges are those of the unstrained bulk crystals in HSE06, plus any spin–orbit shift from r²SCAN in VASP, lined up by the atoms' potentials in each slab's middle, and followed to the interface along any field there.", "check_against_measurements": {"summary": "The valence offsets were compared with published measurements on 103 pairs, whatever face was measured, and the conduction offsets on 40, many of them derived from measured gaps. They were 0.91 and 0.93 eV off (root mean square). Half of the valence offsets were within 0.38 eV, but 19 missed by over 1 eV, and the worst by 3.9 eV. Sorted afterwards, those with a face that is said to be made neutral by a partly filled plane, or with a warning of a field, did no better than predicting no change, and those with a gap of over 6 eV were about 1.2 eV off. The work and the dipole are unchecked. About a fifth of the library was added after this comparison: most of its magnets, ordered alloys and semimetals, every crystal of over 24 atoms, and those with Pr, Nd or a noble gas.", "properties": {"valence offset": {"bar": "missed, with a mean error in a change of 0.92 eV, against a bar of 0.35 and 1.76 for predicting no change", "least_change_taken_as_resolved": "0.95 eV"}, "conduction offset": {"bar": "missed, with a mean error in a change of 0.70 eV, against a bar of 0.35 and 1.42 for predicting no change", "least_change_taken_as_resolved": "0.95 eV"}}}, "warnings": ["Only those faces of In₅Cl₉ that have small cells were tried, so it may have one of lower energy.", "Nothing tests how far the two crystals would react in time, or whether this interface could be grown. Other faces, endings or oxygen contents can give very different values."], "caution": "Some of these results are doubtful; see the notes after them.", "substrate": {"formula": "SnO2", "space_group": "P4_2/mnm", "lattice_lengths_A": [4.752, 4.752, 3.205], "face": "(110)", "cells_in_the_ending": 1, "outer_planes_before_relaxing": "O, Sn₂O₂ at 1.3 Å, O at 2.6 Å", "on_the_relaxed_bare_face": "each element's outermost atom lies at a depth of 0.0 Å for O and 1.2 Å for Sn", "hse06_gap_eV": 2.85, "r2scan_rvv10_gap_without_spin_orbit_coupling_eV": 1.75, "spin_orbit_coupling_included": true, "bare_ionisation_energy_eV": 9.12, "bare_electron_affinity_eV": 6.27}, "film": {"formula": "In5Cl9", "space_group": "R-3c", "lattice_lengths_A": [12.215, 12.215, 17.366], "face": "(10-11)", "cells_in_the_ending": 1, "outer_planes_before_relaxing": "Cl, InCl₂ at 1.6 Å, In at 2.1 Å, InCl₂ at 3.0 Å (the cut goes through a plane of InCl₃, and leaves it partly filled, with Cl)", "on_the_relaxed_bare_face": "each element's outermost atom lies at a depth of 0.0 Å for Cl and 2.0 Å for In", "note": "The lattice lengths are the unstrained crystal's, and the bare levels the strained film's.", "hse06_gap_eV": 3.68, "r2scan_rvv10_gap_without_spin_orbit_coupling_eV": 3.09, "spin_orbit_coupling_included": true, "bare_ionisation_energy_eV": 7.84, "bare_electron_affinity_eV": 4.16}, "fit": "1 cell of In₅Cl₉(10-11) on 4 of SnO₂(110), with [01-1-1] along [1-12], in 86.1 Å² and 200 atoms; the film is strained by +5.0% and −0.9% in the plane and −1.3% along its normal", "values": {"valence_offset_eV": 1.58, "conduction_offset_eV": 2.41, "work_of_separation_J_per_m2": 0.81, "shortest_distance_across_A": 2.09, "interface_dipole_eV": 0.29, "alignment": "staggered (type II), with the lower conduction edge in SnO₂ and the higher valence edge in In₅Cl₉"}, "standard_errors": {"work_of_separation_J_per_m2": 0.1, "valence_offset_eV": 0.59, "conduction_offset_eV": 0.59, "interface_dipole_eV": 0.91}, "definitions": {"valence_offset_eV": "The film's valence edge less the substrate's.", "conduction_offset_eV": "The film's conduction edge less the substrate's.", "work_of_separation_J_per_m2": "The energy to part the interface into two relaxed slabs, with the film still strained.", "shortest_distance_across_A": "The shortest distance between an atom of the substrate and one of the film.", "interface_dipole_eV": "How far joining raises the film's levels against the substrate's, from where a common vacuum level puts them.", "standard_errors": "Rough allowances for tied endings, a field in a slab, charge in r²SCAN's bands or a semimetal's gap on the k-mesh. They aren't statistical, and leave out the method's own error."}, "search": ["the learned potential PET-MAD, with D3's dispersion, relaxed 32 placings of 2 pairs of endings, and has a work of separation of 0.73 J/m² for this one", "SnO₂ ends, before relaxing and in one cell of its face, in O, Sn₂O₂ at 1.3 Å, O at 2.6 Å", "In₅Cl₉ ends, before relaxing and in one cell of its face, in Cl, InCl₂ at 1.6 Å, In at 2.1 Å, InCl₂ at 3.0 Å (the cut goes through a plane of InCl₃, and leaves it partly filled, with Cl)"], "other_endings": ["in the same DFT with In₅Cl₉ ending in InCl, Cl₂ at 1.6 Å, In at 2.1 Å, InCl₂ at 3.0 Å (the cut goes through a plane of InCl₃, and leaves it partly filled, with InCl), which ranks 0.22 J/m² behind: valence offset +0.40 eV, conduction offset +1.23 eV, dipole −1.52 eV and work of separation 0.61 J/m², with a bare ionisation energy of 7.21 eV for In₅Cl₉ and In–O nearest across (its joined cell's furthest atom, of Cl, moved 3.24 Å; less sure, for a field in a slab, a rearranged joined cell and the start of a reaction or of mixing)", "another pair of endings ties with the first, in this ranking or in the potential's alone, so its values could have come first"], "bonding": "shortest distance across 2.09 Å (In–O, the film's atom first); contacts within 1.17 times their covalent radii and 0.7 Å of both atoms' shortest: In–O 3.5 per nm² at 2.09–2.33 Å, Cl–Sn 2.3 per nm² at 2.41–2.54 Å", "structure": {"cell_A": [[6.41, 6.72, 0.0], [-6.41, 6.72, 0.0], [0.0, 0.0, 53.76]], "symbols": "O Sn Sn O O O O Sn Sn O O O O Sn Sn O O O O Sn Sn O O O O Sn Sn O O O O Sn Sn O O O O Sn Sn O O O O Sn Sn O O O O Sn Sn O O O O Sn Sn O O O O Sn Sn O O O O Sn Sn O O O O Sn Sn O O O O Sn Sn O O O O Sn Sn O O O O Sn Sn O O O O Sn Sn O O O O Sn Sn O O O O Sn Sn O O O O Sn Sn O O O O Sn Sn O O O O Sn Sn O O O O Sn Sn O O O O Sn Sn O O O Cl Cl In Cl In Cl In Cl Cl In Cl Cl In Cl Cl In Cl Cl In Cl In Cl Cl In Cl Cl In Cl Cl In Cl Cl In Cl In Cl Cl In Cl Cl In Cl Cl In Cl Cl In Cl In Cl Cl In Cl In Cl Cl", "substrate_atoms": 144, "positions_from_the_learned_potential_A": [[3.2, 6.72, 7.27], [-3.21, 10.08, 8.71], [4.81, 6.72, 8.44], [-1.6, 8.83, 8.45], [-1.6, 11.32, 8.44], [3.21, 6.72, 9.89], [-3.21, 10.08, 10.7], [-3.2, 6.72, 11.93], [-1.6, 10.08, 12.02], [4.81, 5.4, 11.98], [-1.6, 8.03, 11.98], [3.2, 3.36, 13.28], [-3.2, 6.72, 14.03], [3.2, 3.36, 15.33], [-1.6, 6.72, 15.33], [-1.6, 8.77, 15.33], [-1.6, 11.39, 15.33], [-3.2, 6.72, 16.64], [3.2, 3.36, 17.39], [-3.2, 6.72, 18.69], [-1.6, 10.08, 18.69], [4.81, 5.41, 18.69], [-1.6, 8.03, 18.69], [3.2, 3.36, 20.0], [-3.2, 6.72, 20.75], [3.2, 3.36, 22.02], [-1.59, 6.72, 22.02], [-1.6, 8.78, 22.05], [-1.6, 11.39, 22.07], [-3.21, 6.74, 23.28], [-3.22, 10.06, 24.05], [-3.21, 6.72, 25.25], [-1.62, 10.08, 25.37], [4.76, 5.45, 25.39], [-1.63, 7.98, 25.43], [-3.14, 10.07, 26.69], [-0.0, 6.72, 7.27], [-0.0, 3.36, 8.71], [1.6, 6.72, 8.44], [1.6, 2.11, 8.45], [1.6, 4.6, 8.44], [0.0, 6.72, 9.89], [-0.0, 3.36, 10.7], [-0.0, 13.44, 11.93], [1.6, 3.36, 12.02], [1.6, 5.4, 11.98], [-4.81, 8.03, 11.98], [0.0, 3.36, 13.28], [0.0, 0.0, 14.03], [0.0, 3.36, 15.33], [-4.81, 6.72, 15.33], [1.6, 2.05, 15.33], [1.6, 4.67, 15.33], [0.0, 0.0, 16.64], [0.0, 3.36, 17.39], [0.0, 0.0, 18.69], [1.6, 3.36, 18.69], [1.6, 5.41, 18.69], [-4.81, 8.03, 18.69], [0.0, 3.36, 20.0], [0.0, 0.0, 20.75], [-0.0, 3.36, 22.07], [-4.83, 6.72, 22.02], [1.59, 2.06, 22.06], [1.59, 4.67, 22.07], [0.0, 0.03, 23.4], [0.01, 3.34, 24.18], [-0.0, 13.42, 25.48], [1.67, 3.36, 25.45], [1.63, 5.46, 25.49], [-4.78, 7.99, 25.54], [0.1, 3.45, 26.77], [6.41, 6.72, 7.27], [-0.0, 10.08, 8.71], [-4.81, 6.72, 8.44], [1.6, 8.83, 8.45], [1.6, 11.32, 8.44], [0.0, 13.44, 9.89], [-0.0, 10.08, 10.7], [-0.0, 6.72, 11.93], [1.6, 10.08, 12.02], [-4.81, 5.4, 11.98], [1.6, 8.03, 11.98], [-0.0, 10.08, 13.28], [0.0, 6.72, 14.03], [0.0, 10.08, 15.33], [1.6, 6.72, 15.33], [1.6, 8.77, 15.33], [1.6, 11.39, 15.33], [0.0, 6.72, 16.64], [0.0, 10.08, 17.39], [0.0, 6.72, 18.69], [1.6, 10.08, 18.69], [-4.81, 5.41, 18.69], [1.6, 8.03, 18.69], [0.0, 10.08, 20.0], [0.0, 6.72, 20.75], [0.01, 10.08, 22.05], [1.59, 6.73, 22.02], [1.6, 8.78, 22.04], [1.61, 11.39, 22.07], [0.01, 6.74, 23.38], [0.03, 10.06, 24.11], [-0.01, 6.71, 25.45], [1.61, 10.08, 25.5], [-4.76, 5.44, 25.43], [1.62, 7.99, 25.62], [-0.07, 10.09, 26.69], [-3.21, 6.72, 7.27], [3.2, 10.08, 8.71], [-1.6, 6.72, 8.44], [-1.6, 2.11, 8.45], [-1.6, 4.6, 8.44], [-3.2, 6.72, 9.89], [3.2, 10.08, 10.7], [3.2, 6.72, 11.93], [-1.6, 3.36, 12.02], [-1.6, 5.4, 11.98], [4.81, 8.03, 11.98], [-3.2, 3.36, 13.28], [3.2, 6.72, 14.03], [3.2, 10.08, 15.33], [4.81, 6.72, 15.33], [-1.6, 2.05, 15.33], [-1.6, 4.67, 15.33], [3.2, 6.72, 16.64], [3.2, 10.08, 17.39], [3.2, 6.72, 18.69], [-1.6, 3.36, 18.69], [-1.6, 5.41, 18.69], [4.81, 8.03, 18.69], [3.2, 10.08, 20.0], [3.2, 6.72, 20.75], [3.21, 10.08, 22.06], [4.82, 6.72, 22.03], [-1.59, 2.06, 22.07], [-1.6, 4.67, 22.1], [3.2, 6.76, 23.31], [3.2, 10.01, 24.13], [3.2, 6.74, 25.29], [-1.61, 3.36, 25.51], [-1.63, 5.43, 25.42], [4.78, 8.01, 25.59], [-3.21, 3.49, 26.76], [0.18, 2.8, 46.49], [-2.76, 10.34, 44.79], [-2.21, 3.58, 44.49], [-3.94, 6.91, 44.93], [1.49, 2.55, 44.51], [0.47, 10.93, 43.62], [-1.07, 8.25, 43.27], [-0.53, 1.01, 43.48], [0.36, 4.44, 43.32], [-4.94, 6.19, 42.65], [-3.99, 8.59, 42.03], [2.61, 8.44, 42.01], [3.78, 5.34, 41.9], [-2.75, 5.34, 41.89], [-0.74, 9.4, 40.39], [-0.5, 2.65, 40.47], [0.32, 12.9, 40.47], [0.49, 6.13, 40.34], [1.49, 8.49, 39.84], [2.53, 3.56, 39.14], [-2.73, 6.96, 38.94], [3.49, 6.98, 38.94], [2.54, 10.39, 38.73], [1.5, 5.45, 38.01], [0.52, 7.83, 37.47], [0.3, 1.08, 37.5], [-0.64, 11.27, 37.44], [-0.71, 4.55, 37.4], [-2.7, 8.74, 35.98], [3.64, 8.76, 35.96], [2.69, 5.53, 35.89], [-3.92, 5.49, 35.91], [-4.91, 7.86, 35.38], [0.46, 9.63, 34.66], [-0.67, 6.35, 34.46], [5.92, 6.33, 34.45], [0.46, 3.04, 34.27], [1.5, 11.53, 33.57], [-3.93, 7.18, 33.04], [2.73, 6.85, 32.25], [-2.51, 10.22, 31.68], [-2.75, 3.79, 33.04], [-0.85, 7.81, 31.58], [-0.66, 1.26, 31.8], [0.34, 11.58, 31.41], [0.1, 4.67, 31.0], [1.15, 6.93, 30.42], [-4.3, 8.61, 29.67], [-3.34, 4.69, 28.8], [2.46, 5.45, 28.79], [1.58, 9.02, 29.29], [0.62, 3.54, 28.78], [-0.53, 6.62, 27.96], [-1.12, 10.25, 28.64], [-1.57, 2.48, 29.2], [-0.03, 13.14, 27.9]], "relaxed_positions_A": [[3.2, 6.72, 7.27], [-3.21, 10.08, 8.71], [4.81, 6.72, 8.44], [-1.6, 8.83, 8.45], [-1.6, 11.32, 8.44], [3.21, 6.72, 9.89], [-3.21, 10.08, 10.7], [-3.2, 6.72, 11.93], [-1.6, 10.08, 12.02], [4.81, 5.4, 11.98], [-1.6, 8.03, 11.98], [3.2, 3.36, 13.28], [-3.2, 6.72, 14.03], [3.2, 3.36, 15.33], [-1.6, 6.72, 15.33], [-1.6, 8.77, 15.33], [-1.6, 11.39, 15.33], [-3.2, 6.72, 16.64], [3.2, 3.36, 17.39], [-3.2, 6.72, 18.69], [-1.6, 10.08, 18.69], [4.81, 5.41, 18.69], [-1.6, 8.03, 18.69], [3.2, 3.36, 20.0], [-3.2, 6.72, 20.75], [3.2, 3.36, 22.03], [-1.59, 6.72, 22.03], [-1.6, 8.77, 22.03], [-1.6, 11.39, 22.05], [-3.21, 6.74, 23.29], [-3.2, 10.05, 24.05], [-3.21, 6.71, 25.27], [-1.61, 10.07, 25.4], [4.75, 5.44, 25.37], [-1.63, 7.97, 25.43], [-3.17, 10.07, 26.68], [-0.0, 6.72, 7.27], [-0.0, 3.36, 8.71], [1.6, 6.72, 8.44], [1.6, 2.11, 8.45], [1.6, 4.6, 8.44], [0.0, 6.72, 9.89], [-0.0, 3.36, 10.7], [-0.0, 13.44, 11.93], [1.6, 3.36, 12.02], [1.6, 5.4, 11.98], [-4.81, 8.03, 11.98], [0.0, 3.36, 13.28], [0.0, 0.0, 14.03], [0.0, 3.36, 15.33], [-4.81, 6.72, 15.33], [1.6, 2.05, 15.33], [1.6, 4.67, 15.33], [0.0, 0.0, 16.64], [0.0, 3.36, 17.39], [0.0, 0.0, 18.69], [1.6, 3.36, 18.69], [1.6, 5.41, 18.69], [-4.81, 8.03, 18.69], [0.0, 3.36, 20.0], [0.0, 0.0, 20.75], [-0.0, 3.36, 22.08], [-4.83, 6.72, 22.03], [1.59, 2.05, 22.04], [1.59, 4.67, 22.06], [-0.0, 0.02, 23.39], [-0.0, 3.32, 24.16], [-0.01, 13.41, 25.49], [1.67, 3.34, 25.43], [1.62, 5.44, 25.44], [-4.78, 7.98, 25.5], [0.11, 3.45, 26.74], [6.41, 6.72, 7.27], [-0.0, 10.08, 8.71], [-4.81, 6.72, 8.44], [1.6, 8.83, 8.45], [1.6, 11.32, 8.44], [0.0, 13.44, 9.89], [-0.0, 10.08, 10.7], [-0.0, 6.72, 11.93], [1.6, 10.08, 12.02], [-4.81, 5.4, 11.98], [1.6, 8.03, 11.98], [0.0, 10.08, 13.28], [0.0, 6.72, 14.03], [0.0, 10.08, 15.33], [1.6, 6.72, 15.33], [1.6, 8.77, 15.33], [1.6, 11.39, 15.33], [0.0, 6.72, 16.64], [0.0, 10.08, 17.39], [0.0, 6.72, 18.69], [1.6, 10.08, 18.69], [-4.81, 5.41, 18.69], [1.6, 8.03, 18.69], [0.0, 10.08, 20.0], [0.0, 6.72, 20.75], [0.0, 10.08, 22.06], [1.59, 6.72, 22.03], [1.6, 8.77, 22.02], [1.6, 11.39, 22.06], [0.01, 6.74, 23.38], [0.02, 10.05, 24.1], [-0.01, 6.7, 25.45], [1.6, 10.07, 25.51], [-4.78, 5.42, 25.41], [1.62, 7.98, 25.6], [-0.06, 10.08, 26.7], [-3.21, 6.72, 7.27], [3.2, 10.08, 8.71], [-1.6, 6.72, 8.44], [-1.6, 2.11, 8.45], [-1.6, 4.6, 8.44], [-3.2, 6.72, 9.89], [3.2, 10.08, 10.7], [3.2, 6.72, 11.93], [-1.6, 3.36, 12.02], [-1.6, 5.4, 11.98], [4.81, 8.03, 11.98], [-3.2, 3.36, 13.28], [3.2, 6.72, 14.03], [3.2, 10.08, 15.33], [4.81, 6.72, 15.33], [-1.6, 2.05, 15.33], [-1.6, 4.67, 15.33], [3.2, 6.72, 16.64], [3.2, 10.08, 17.39], [3.2, 6.72, 18.69], [-1.6, 3.36, 18.69], [-1.6, 5.41, 18.69], [4.81, 8.03, 18.69], [3.2, 10.08, 20.0], [3.2, 6.72, 20.75], [3.2, 10.07, 22.08], [4.82, 6.72, 22.04], [-1.6, 2.05, 22.04], [-1.6, 4.67, 22.08], [3.19, 6.76, 23.32], [3.2, 10.0, 24.13], [3.2, 6.73, 25.3], [-1.61, 3.35, 25.51], [-1.63, 5.41, 25.36], [4.77, 8.01, 25.56], [-3.21, 3.51, 26.74], [0.21, 2.74, 46.32], [-2.72, 10.28, 44.63], [-2.17, 3.52, 44.32], [-3.91, 6.85, 44.77], [1.52, 2.49, 44.34], [0.5, 10.87, 43.45], [-1.03, 8.19, 43.11], [-0.5, 0.95, 43.31], [0.39, 4.38, 43.16], [-4.9, 6.13, 42.48], [-3.96, 8.53, 41.87], [2.64, 8.38, 41.85], [3.81, 5.28, 41.73], [-2.71, 5.28, 41.72], [-0.7, 9.34, 40.23], [-0.47, 2.59, 40.31], [0.36, 12.84, 40.3], [0.52, 6.07, 40.18], [1.53, 8.43, 39.67], [2.56, 3.5, 38.97], [-2.69, 6.9, 38.78], [3.52, 6.92, 38.78], [2.57, 10.33, 38.57], [1.53, 5.39, 37.85], [0.56, 7.77, 37.31], [0.34, 1.02, 37.34], [-0.61, 11.21, 37.27], [-0.67, 4.49, 37.24], [-2.67, 8.68, 35.82], [3.68, 8.7, 35.8], [2.73, 5.47, 35.73], [-3.88, 5.43, 35.75], [-4.88, 7.8, 35.22], [0.5, 9.57, 34.5], [-0.64, 6.29, 34.29], [5.96, 6.27, 34.29], [0.49, 2.98, 34.1], [1.54, 11.47, 33.4], [-3.9, 7.12, 32.87], [2.91, 6.85, 32.26], [-2.51, 10.29, 32.4], [-2.74, 3.75, 32.82], [-0.78, 7.85, 31.49], [-0.47, 1.25, 31.67], [0.27, 11.5, 31.29], [0.29, 4.72, 31.05], [1.29, 6.97, 30.48], [-4.26, 8.72, 29.62], [-3.37, 4.73, 28.72], [2.52, 5.55, 28.72], [1.64, 8.96, 29.18], [0.67, 3.67, 28.74], [-0.51, 6.51, 27.93], [-1.18, 10.12, 28.73], [-1.54, 2.67, 29.21], [-0.04, 13.2, 27.89]], "largest_force_eV_per_A": 0.063}, "notes_on_the_results": {"warnings": ["In₅Cl₉'s bare levels, and so the dipole, are those of its partly filled plane, and may be far from a real surface's. So may the line-up, where the crystals hardly bond.", "The joined cell has rearranged, moving an atom of Cl in In₅Cl₉ by 5.3 Å, and another search could end elsewhere.", "The crystals have begun to react or mix, and the values include that. These atoms have lost at least half of their shortest bonds to their own crystal, and are bonded to the other: 1 Cl of In₅Cl₉ (from In to Sn).", "In the joined cell, through much of the slab of In₅Cl₉, some distances between neighbours have changed by about 0.4 Å beyond any strain, so it may no longer have the structure that is named."]}, "run_times": ["structure search with the learned potential PET-MAD and D3 (200 atoms): 758 s on 16 vCPUs (AMD EPYC).", "r²SCAN+rVV10 potentials and edges of a bulk crystal in our DFT code, 2 runs (6 to 28 atoms): 6 to 14 s each on 16 vCPUs (AMD EPYC, Intel Xeon).", "HSE06 band edges of a bulk crystal in our DFT code (6 atoms): 5 s on 16 vCPUs (AMD EPYC).", "HSE06 band edges of a bulk crystal in our DFT code (28 atoms): 26 s on 60 vCPUs (Intel Xeon).", "r²SCAN+rVV10 relaxation of a slab in our DFT code, 5 runs (56 to 200 atoms): 64 to 1,198 s each on 16 vCPUs (AMD EPYC, Intel Xeon).", "r²SCAN+rVV10 single point of a slab in our DFT code, 5 runs (56 to 200 atoms): 29 to 330 s each on 16 vCPUs (AMD EPYC, Intel Xeon)."]}